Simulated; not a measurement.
{"series": "Paramagnetic pairs with a vacancy of Ge in quartz-type GeO₂, at the charge 0", "what_changes": "its partner (a small v is a vacancy)", "about": "These values are gathered from the members' own records, and the series may have further members that aren't given here. A pair of members is compared in the methods that have both. The methods disagree on it if two put it in opposite orders, each by more than any stated margin, and it's otherwise too close to tell if one is within that margin. Signs are counted likewise. A percentage is null where the mean size is within the margin. Agreement between methods doesn't show that they're right.", "quantities": [{"quantity": "the principal hyperfine coupling of ⁷³Ge, for the shell and along the axis where it's largest in HSE06, in MHz", "methods_and_checks": ["These are calculated by DFT in VASP, in HSE06, a dielectric-dependent PBE0, r²SCAN and PBEsol, all at HSE06's static structure, with no spin–orbit coupling. Even in the hybrids, a small isotropic part can be off by tens of per cent or more for that reason, as each record's tests on radicals show. Each cell has one k-point. For the same spin density a coupling goes as 1/S. Against measured couplings, HSE06's median error in size was 7% for nuclei other than transition-metal guests' own, which passed our check, and 39% for those, which missed it: d³ and d⁵ ions were too small, and the d⁷ and d⁸ ions of Co, Ni and Cu too large."], "members": [{"member": "F_O, S = 1/2", "HSE06": 27.0, "DD-PBE0": 27.8, "r²SCAN": 27.3, "PBEsol": 26.1}, {"member": "H_i, S = 1/2", "HSE06": 25.4, "DD-PBE0": 26.0, "r²SCAN": 25.8, "PBEsol": 24.5}], "agreement": {"margin": 1.0, "all methods": {"on_each_member's_sign": {"agree": 2, "disagree": 0}, "on_each_pair's_order": {"agree": 1, "disagree": 0}}, "DD-PBE0 against HSE06": {"on_each_member's_sign": {"agree": 2, "disagree": 0}, "on_each_pair's_order": {"agree": 1, "disagree": 0}, "mean_difference": 0.7, "mean_absolute_difference_as_percent_of_the_mean_size": 2.7, "mean_absolute_difference_in_changes_between_members_as_percent_of_their_mean_size": 12.5}, "r²SCAN against HSE06": {"on_each_member's_sign": {"agree": 2, "disagree": 0}, "on_each_pair's_order": {"agree": 1, "disagree": 0}, "mean_difference": 0.35, "mean_absolute_difference_as_percent_of_the_mean_size": 1.3, "mean_absolute_difference_in_changes_between_members_as_percent_of_their_mean_size": 6.3}, "PBEsol against HSE06": {"on_each_member's_sign": {"agree": 2, "disagree": 0}, "on_each_pair's_order": {"agree": 1, "disagree": 0}, "mean_difference": -0.9, "mean_absolute_difference_as_percent_of_the_mean_size": 3.4, "mean_absolute_difference_in_changes_between_members_as_percent_of_their_mean_size": 0.0}}}, {"quantity": "the principal hyperfine coupling of ¹⁷O, for the shell and along the axis where it's largest in HSE06, in MHz", "methods_and_checks": ["These are calculated by DFT in VASP, in HSE06, a dielectric-dependent PBE0, r²SCAN and PBEsol, all at HSE06's static structure, with no spin–orbit coupling. Even in the hybrids, a small isotropic part can be off by tens of per cent or more for that reason, as each record's tests on radicals show. Each cell has one k-point. For the same spin density a coupling goes as 1/S. Against measured couplings, HSE06's median error in size was 7% for nuclei other than transition-metal guests' own, which passed our check, and 39% for those, which missed it: d³ and d⁵ ions were too small, and the d⁷ and d⁸ ions of Co, Ni and Cu too large."], "members": [{"member": "F_O, S = 1/2", "HSE06": -313.0, "DD-PBE0": -321.0, "r²SCAN": -363.0, "PBEsol": -244.0}, {"member": "H_i, S = 1/2", "HSE06": -315.0, "DD-PBE0": -323.0, "r²SCAN": -369.0, "PBEsol": -245.0}], "agreement": {"margin": 1.0, "all methods": {"on_each_member's_sign": {"agree": 2, "disagree": 0}, "on_each_pair's_order": {"agree": 0, "disagree": 0, "too_close_to_tell": 1}}, "DD-PBE0 against HSE06": {"on_each_member's_sign": {"agree": 2, "disagree": 0}, "on_each_pair's_order": {"agree": 1, "disagree": 0}, "mean_difference": -8.0, "mean_absolute_difference_as_percent_of_the_mean_size": 2.5, "mean_absolute_difference_in_changes_between_members_as_percent_of_their_mean_size": 0.0}, "r²SCAN against HSE06": {"on_each_member's_sign": {"agree": 2, "disagree": 0}, "on_each_pair's_order": {"agree": 1, "disagree": 0}, "mean_difference": -52.0, "mean_absolute_difference_as_percent_of_the_mean_size": 16.6, "mean_absolute_difference_in_changes_between_members_as_percent_of_their_mean_size": 200.0}, "PBEsol against HSE06": {"on_each_member's_sign": {"agree": 2, "disagree": 0}, "on_each_pair's_order": {"agree": 0, "disagree": 0, "too_close_to_tell": 1}, "mean_difference": 69.5, "mean_absolute_difference_as_percent_of_the_mean_size": 22.1, "mean_absolute_difference_in_changes_between_members_as_percent_of_their_mean_size": 50.0}}}]}